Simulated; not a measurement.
{"material": "C2/c YNbO₄(010) on P-3m1 TiS₂(0001)", "family": "junctions of semiconductors and insulators", "design": {"substrate": "TiS2", "film": "YNbO4", "fit": 1}, "method": "One abrupt interface between two stoichiometric slabs in vacuum, at 0 K, with the film strained to the substrate. Indices are on the axes of each space group's standard setting. Each crystal was relaxed beforehand in r²SCAN+rVV10 in VASP. The learned potential PET-MAD ranked its faces and endings, and with D3 chose the arrangement, and but for magnetic metals and some other magnets set the film's thinning and inner displacements and each slab's far face, which DFT holds as they are. r²SCAN+rVV10 in our DFT code (PAW, 480 eV, dipole correction) relaxed up to 6 Å on each side of the interface, and the same atoms of each slab alone, for up to three pairs of endings. The values are those of the pair with the highest work of separation less the cost of its two cuts, which is the potential's less what the bare slabs gain in DFT. Band edges are those of the unstrained bulk crystals in HSE06, plus any spin–orbit shift from r²SCAN in VASP, lined up by the atoms' potentials in each slab's middle, and followed to the interface along any field there.", "check_against_measurements": {"summary": "The valence offsets were compared with published measurements on 103 pairs, whatever face was measured, and the conduction offsets on 40, many of them derived from measured gaps. They were 0.91 and 0.93 eV off (root mean square). Half of the valence offsets were within 0.38 eV, but 19 missed by over 1 eV, and the worst by 3.9 eV. Sorted afterwards, those with a face that is said to be made neutral by a partly filled plane, or with a warning of a field, did no better than predicting no change, and those with a gap of over 6 eV were about 1.2 eV off. The work and the dipole are unchecked. About a fifth of the library was added after this comparison: most of its magnets, ordered alloys and semimetals, every crystal of over 24 atoms, and those with Pr, Nd or a noble gas.", "properties": {"valence offset": {"bar": "missed, with a mean error in a change of 0.92 eV, against a bar of 0.35 and 1.76 for predicting no change", "least_change_taken_as_resolved": "0.95 eV"}, "conduction offset": {"bar": "missed, with a mean error in a change of 0.70 eV, against a bar of 0.35 and 1.42 for predicting no change", "least_change_taken_as_resolved": "0.95 eV"}}}, "known_limit": "Our DFT code often warns that a k-mesh, which is shifted off Γ, lacks the crystal's symmetry. For 107 bulk crystals with that warning, the HSE06 gaps were within 0.1 eV of VASP's. Its effect on the slabs is untested.", "warnings": ["Nothing tests how far the two crystals would react in time, or whether this interface could be grown. Other faces, endings or oxygen contents can give very different values."], "substrate": {"formula": "TiS2", "space_group": "P-3m1", "lattice_lengths_A": [3.412, 3.412, 5.724], "face": "(0001)", "cells_in_the_ending": 1, "outer_planes_before_relaxing": "S, Ti at 1.4 Å, S at 2.8 Å", "on_the_relaxed_bare_face": "each element's outermost atom lies at a depth of 0.0 Å for S and 1.4 Å for Ti", "hse06_gap_eV": 0.61, "r2scan_rvv10_gap_without_spin_orbit_coupling_eV": 0.12, "spin_orbit_coupling_included": false, "bare_ionisation_energy_eV": 6.28, "bare_electron_affinity_eV": 5.67}, "film": {"formula": "YNbO4", "space_group": "C2/c", "lattice_lengths_A": [7.042, 10.927, 5.073], "face": "(010)", "cells_in_the_ending": 1, "outer_planes_before_relaxing": "O₂, YNb at 1.0 Å, O₂ at 2.0 Å, O₂ at 2.7 Å", "on_the_relaxed_bare_face": "each element's outermost atom lies at a depth of 0.0 Å for O, 1.0 Å for Y and 1.1 Å for Nb", "note": "The lattice lengths are the unstrained crystal's, and the bare levels the strained film's.", "hse06_gap_eV": 5.18, "r2scan_rvv10_gap_without_spin_orbit_coupling_eV": 4.1, "spin_orbit_coupling_included": true, "bare_ionisation_energy_eV": 8.55, "bare_electron_affinity_eV": 3.36}, "fit": "3 cells of YNbO₄(010) on 8 of TiS₂(0001), with [100] along [11-20], in 80.7 Å² and 240 atoms; the film is strained by +4.3% and −3.6% in the plane and −0.2% along its normal", "values": {"valence_offset_eV": -2.31, "conduction_offset_eV": 2.26, "work_of_separation_J_per_m2": 0.26, "shortest_distance_across_A": 2.89, "interface_dipole_eV": -0.04, "alignment": "straddling (type I), with the lower conduction edge in TiS₂ and the higher valence edge in TiS₂"}, "standard_errors": {}, "definitions": {"valence_offset_eV": "The film's valence edge less the substrate's.", "conduction_offset_eV": "The film's conduction edge less the substrate's.", "work_of_separation_J_per_m2": "The energy to part the interface into two relaxed slabs, with the film still strained.", "shortest_distance_across_A": "The shortest distance between an atom of the substrate and one of the film.", "interface_dipole_eV": "How far joining raises the film's levels against the substrate's, from where a common vacuum level puts them."}, "search": ["the learned potential PET-MAD, with D3's dispersion, relaxed 32 placings, and has a work of separation of 0.32 J/m² for this one", "TiS₂ ends, before relaxing and in one cell of its face, in S, Ti at 1.4 Å, S at 2.8 Å", "YNbO₄ ends, before relaxing and in one cell of its face, in O₂, YNb at 1.0 Å, O₂ at 2.0 Å, O₂ at 2.7 Å"], "other_endings": [], "bonding": "shortest distance across 2.89 Å (O–S, the film's atom first); contacts within 1.17 times their covalent radii and 0.7 Å of both atoms' shortest: none", "structure": {"cell_A": [[-6.824, 0.0, 0.0], [3.412, -11.82, 0.0], [0.0, 0.0, 57.6]], "symbols": "S Ti S S Ti S S Ti S S Ti S S Ti S S Ti S S Ti S S Ti S S Ti S S Ti S S Ti S S Ti S S Ti S S Ti S S Ti S S Ti S S Ti S S Ti S S Ti S S Ti S S Ti S S Ti S S Ti S S Ti S S Ti S S Ti S S Ti S S Ti S S Ti S S Ti S S Ti S S Ti S O O Y Nb O O O O Nb Y O O O O Y Nb O O O O Nb Y O O O O Y Nb O O O O Nb Y O O O O Y Nb O O O O Nb Y O O O O Y Nb O O O O Nb Y O O O O Y Nb O O O O Nb Y O O O O Y Nb O O O O Nb Y O O O O Y Nb O O O O Nb Y O O O O Y Nb O O O O Nb Y O O O O Y Nb O O O O Nb Y O O O O Y Nb O O O O Nb Y O O O O Y Nb O O O O Nb Y O O", "substrate_atoms": 96, "positions_from_the_learned_potential_A": [[-0.0, -7.89, 7.0], [-1.71, -8.88, 8.41], [-1.71, -6.9, 9.82], [0.0, -7.88, 12.73], [-1.71, -8.87, 14.13], [-1.71, -6.9, 15.54], [0.0, -7.88, 18.45], [-1.71, -8.87, 19.86], [-1.71, -6.9, 21.26], [-0.01, -7.87, 24.17], [-1.71, -8.88, 25.56], [-1.72, -6.94, 27.01], [-1.71, -4.93, 7.0], [-3.42, -5.92, 8.41], [-3.41, -3.94, 9.82], [-1.71, -4.93, 12.73], [-3.41, -5.91, 14.13], [-3.41, -3.94, 15.54], [-1.71, -4.93, 18.45], [-3.41, -5.91, 19.86], [-3.41, -3.94, 21.26], [-1.71, -4.95, 24.21], [-3.42, -5.92, 25.63], [-3.41, -3.95, 27.04], [-3.41, -1.98, 7.0], [-5.12, -2.97, 8.41], [-5.12, -0.99, 9.82], [-3.41, -1.97, 12.73], [-5.12, -2.96, 14.13], [-5.12, -0.98, 15.54], [-3.41, -1.97, 18.45], [-5.12, -2.96, 19.86], [-5.12, -0.98, 21.26], [-3.43, -2.01, 24.18], [-5.13, -2.97, 25.62], [-5.15, -0.97, 26.95], [-3.41, -7.89, 7.0], [1.7, -8.88, 8.41], [1.7, -6.9, 9.82], [-3.41, -7.88, 12.73], [1.71, -8.87, 14.13], [1.71, -6.9, 15.54], [-3.41, -7.88, 18.45], [1.71, -8.87, 19.86], [1.71, -6.9, 21.26], [-3.41, -7.87, 24.17], [1.71, -8.87, 25.54], [1.7, -6.95, 27.0], [-5.12, -4.93, 7.0], [-0.0, -5.92, 8.41], [-0.0, -3.94, 9.82], [-5.12, -4.93, 12.73], [0.0, -5.91, 14.13], [0.0, -3.94, 15.54], [-5.12, -4.93, 18.45], [0.0, -5.91, 19.86], [0.0, -3.94, 21.26], [-5.12, -4.95, 24.21], [-0.01, -5.93, 25.63], [-0.0, -3.94, 27.02], [-0.0, -1.98, 7.0], [-1.71, -2.97, 8.41], [-1.71, -0.99, 9.82], [0.0, -1.97, 12.73], [-1.71, -2.96, 14.13], [-1.71, -0.98, 15.54], [0.0, -1.97, 18.45], [-1.71, -2.96, 19.86], [-1.71, -0.98, 21.26], [-0.0, -2.02, 24.17], [-1.7, -2.97, 25.6], [-1.72, -0.97, 26.92], [1.7, -10.84, 7.0], [-3.42, -0.01, 8.41], [-0.0, -9.85, 9.82], [1.71, -10.84, 12.73], [-3.41, 0.0, 14.13], [0.0, -9.85, 15.54], [1.71, -10.84, 18.45], [-3.41, 0.0, 19.86], [0.0, -9.85, 21.26], [1.69, -10.84, 24.12], [-3.42, -0.03, 25.55], [0.02, -9.87, 26.97], [-1.71, -10.84, 7.0], [-0.0, -0.01, 8.41], [-3.41, -9.85, 9.82], [-1.71, -10.84, 12.73], [0.0, 0.0, 14.13], [-3.41, -9.85, 15.54], [-1.71, -10.84, 18.45], [0.0, 0.0, 19.86], [-3.41, -9.85, 21.26], [-1.7, -10.84, 24.13], [-0.02, -0.0, 25.5], [-3.41, -9.88, 26.92], [0.3, -11.42, 50.6], [-2.58, -3.56, 50.6], [-4.55, -3.55, 49.58], [-1.14, -11.43, 49.49], [-4.49, -1.44, 48.74], [-1.2, -1.72, 48.73], [-2.96, -3.71, 47.9], [0.7, -3.39, 47.9], [-2.84, -5.52, 47.18], [-2.84, -1.58, 46.91], [-4.23, -5.88, 46.02], [-4.86, -1.21, 46.02], [-3.17, -3.19, 45.15], [0.91, -3.9, 45.14], [-1.13, -11.43, 44.25], [-4.55, -3.55, 43.95], [-4.42, -5.35, 43.19], [-4.67, -1.75, 43.19], [0.45, -11.6, 42.49], [-2.72, -3.38, 42.49], [-2.84, -1.58, 41.73], [-2.84, -5.52, 41.44], [-4.21, -1.93, 40.54], [-1.47, -1.22, 40.54], [0.24, -11.07, 39.69], [-2.5, -3.9, 39.69], [-4.54, -3.55, 38.79], [-1.13, -11.43, 38.5], [-4.42, -1.41, 37.74], [-1.25, -1.75, 37.74], [-2.96, -3.72, 37.03], [0.69, -3.38, 37.03], [-2.84, -5.52, 36.27], [-2.84, -1.58, 35.98], [-4.21, -5.87, 35.08], [-4.88, -1.22, 35.08], [-3.16, -3.18, 34.22], [0.9, -3.91, 34.22], [-1.13, -11.42, 33.32], [-4.54, -3.55, 33.05], [-4.43, -5.36, 32.33], [-4.65, -1.73, 32.34], [0.52, -11.56, 31.48], [-2.77, -3.42, 31.52], [-2.81, -1.59, 30.78], [-2.85, -5.5, 30.61], [-4.23, -1.63, 29.66], [-1.37, -1.63, 29.67], [-3.11, -7.48, 50.6], [-2.58, -11.44, 50.6], [2.27, -11.43, 49.58], [-4.55, -7.49, 49.49], [2.34, -9.32, 48.74], [-1.2, -9.6, 48.73], [-2.96, -11.59, 47.9], [0.7, -11.27, 47.9], [-6.25, -1.58, 47.18], [-2.84, -9.46, 46.91], [-0.81, -1.94, 46.02], [1.96, -9.09, 46.02], [-3.17, -11.07, 45.15], [0.91, -11.78, 45.14], [-4.54, -7.49, 44.25], [2.28, -11.43, 43.95], [-1.01, -1.41, 43.19], [2.16, -9.63, 43.19], [-2.96, -7.66, 42.49], [-2.72, -11.26, 42.49], [-2.84, -9.46, 41.73], [-6.25, -1.58, 41.44], [2.62, -9.81, 40.54], [-1.47, -9.1, 40.54], [-3.17, -7.13, 39.69], [-2.5, -11.78, 39.69], [2.28, -11.43, 38.79], [-4.55, -7.49, 38.5], [2.4, -9.29, 37.74], [-1.25, -9.63, 37.74], [-2.96, -11.6, 37.03], [0.69, -11.26, 37.03], [-6.25, -1.58, 36.27], [-2.84, -9.46, 35.98], [-0.8, -1.93, 35.08], [1.94, -9.1, 35.08], [-3.16, -11.06, 34.21], [0.89, -11.78, 34.21], [-4.55, -7.48, 33.32], [2.28, -11.42, 33.04], [-1.01, -1.42, 32.33], [2.15, -9.61, 32.32], [-2.91, -7.61, 31.5], [-2.79, -11.29, 31.49], [-2.88, -9.45, 30.77], [-6.22, -1.58, 30.63], [2.51, -9.44, 29.65], [-1.45, -9.44, 29.64], [0.3, -3.54, 50.6], [0.83, -7.5, 50.6], [-1.14, -7.49, 49.58], [-1.14, -3.55, 49.49], [-1.07, -5.38, 48.74], [-4.61, -5.66, 48.73], [0.45, -7.65, 47.9], [-2.72, -7.33, 47.9], [0.57, -9.46, 47.18], [0.57, -5.52, 46.91], [-0.81, -9.82, 46.02], [-1.45, -5.15, 46.02], [0.24, -7.13, 45.15], [-2.5, -7.84, 45.14], [-1.13, -3.55, 44.25], [-1.13, -7.49, 43.95], [-1.01, -9.29, 43.19], [-1.25, -5.69, 43.19], [0.45, -3.72, 42.49], [0.69, -7.32, 42.49], [0.57, -5.52, 41.73], [0.57, -9.46, 41.44], [-0.8, -5.87, 40.54], [-4.88, -5.16, 40.54], [0.24, -3.19, 39.69], [0.91, -7.84, 39.69], [-1.13, -7.49, 38.79], [-1.13, -3.55, 38.5], [-1.01, -5.35, 37.74], [-4.67, -5.69, 37.74], [0.45, -7.66, 37.03], [-2.72, -7.32, 37.03], [0.57, -9.46, 36.27], [0.57, -5.52, 35.98], [-0.8, -9.81, 35.08], [-1.47, -5.16, 35.08], [0.25, -7.12, 34.2], [-2.52, -7.85, 34.21], [-1.13, -3.55, 33.33], [-1.14, -7.48, 33.04], [-1.02, -9.3, 32.32], [-1.25, -5.67, 32.32], [0.52, -3.67, 31.52], [0.62, -7.35, 31.48], [0.56, -5.5, 30.77], [0.54, -9.46, 30.6], [-0.86, -5.49, 29.64], [-4.83, -5.47, 29.65]], "relaxed_positions_A": [[-0.0, -7.89, 7.0], [-1.71, -8.88, 8.41], [-1.71, -6.9, 9.82], [0.0, -7.88, 12.73], [-1.71, -8.87, 14.13], [-1.71, -6.9, 15.54], [0.0, -7.88, 18.45], [-1.71, -8.87, 19.86], [-1.71, -6.9, 21.26], [-0.0, -7.87, 24.16], [-1.71, -8.88, 25.54], [-1.71, -6.94, 27.0], [-1.71, -4.93, 7.0], [-3.42, -5.92, 8.41], [-3.41, -3.94, 9.82], [-1.71, -4.93, 12.73], [-3.41, -5.91, 14.13], [-3.41, -3.94, 15.54], [-1.71, -4.93, 18.45], [-3.41, -5.91, 19.86], [-3.41, -3.94, 21.26], [-1.71, -4.94, 24.2], [-3.41, -5.92, 25.61], [-3.41, -3.94, 27.02], [-3.41, -1.98, 7.0], [-5.12, -2.97, 8.41], [-5.12, -0.99, 9.82], [-3.41, -1.97, 12.73], [-5.12, -2.96, 14.13], [-5.12, -0.98, 15.54], [-3.41, -1.97, 18.45], [-5.12, -2.96, 19.86], [-5.12, -0.98, 21.26], [-3.42, -2.01, 24.17], [-5.13, -2.96, 25.59], [-5.15, -0.96, 26.93], [-3.41, -7.89, 7.0], [1.7, -8.88, 8.41], [1.7, -6.9, 9.82], [-3.41, -7.88, 12.73], [1.71, -8.87, 14.13], [1.71, -6.9, 15.54], [-3.41, -7.88, 18.45], [1.71, -8.87, 19.86], [1.71, -6.9, 21.26], [-3.41, -7.86, 24.16], [1.71, -8.88, 25.53], [1.7, -6.94, 26.99], [-5.12, -4.93, 7.0], [-0.0, -5.92, 8.41], [-0.0, -3.94, 9.82], [-5.12, -4.93, 12.73], [0.0, -5.91, 14.13], [0.0, -3.94, 15.54], [-5.12, -4.93, 18.45], [0.0, -5.91, 19.86], [0.0, -3.94, 21.26], [-5.12, -4.94, 24.21], [0.0, -5.93, 25.61], [-0.0, -3.93, 27.01], [-0.0, -1.98, 7.0], [-1.71, -2.97, 8.41], [-1.71, -0.99, 9.82], [0.0, -1.97, 12.73], [-1.71, -2.96, 14.13], [-1.71, -0.98, 15.54], [0.0, -1.97, 18.45], [-1.71, -2.96, 19.86], [-1.71, -0.98, 21.26], [-0.0, -2.01, 24.15], [-1.71, -2.96, 25.58], [-1.72, -0.96, 26.91], [1.7, -10.84, 7.0], [-3.42, -0.01, 8.41], [-0.0, -9.85, 9.82], [1.71, -10.84, 12.73], [-3.41, 0.0, 14.13], [0.0, -9.85, 15.54], [1.71, -10.84, 18.45], [-3.41, 0.0, 19.86], [0.0, -9.85, 21.26], [1.69, -10.83, 24.11], [-3.42, -0.02, 25.52], [0.02, -9.87, 26.95], [-1.71, -10.84, 7.0], [-0.0, -0.01, 8.41], [-3.41, -9.85, 9.82], [-1.71, -10.84, 12.73], [0.0, 0.0, 14.13], [-3.41, -9.85, 15.54], [-1.71, -10.84, 18.45], [0.0, 0.0, 19.86], [-3.41, -9.85, 21.26], [-1.7, -10.84, 24.11], [-0.01, -0.01, 25.49], [-3.41, -9.88, 26.91], [0.3, -11.42, 50.62], [-2.58, -3.56, 50.62], [-4.55, -3.55, 49.6], [-1.14, -11.43, 49.51], [-4.49, -1.44, 48.76], [-1.2, -1.72, 48.75], [-2.97, -3.71, 47.92], [0.69, -3.39, 47.92], [-2.84, -5.52, 47.2], [-2.84, -1.58, 46.93], [-4.23, -5.88, 46.04], [-4.87, -1.21, 46.04], [-3.18, -3.19, 45.17], [0.91, -3.9, 45.17], [-1.14, -11.43, 44.27], [-4.55, -3.55, 43.98], [-4.43, -5.35, 43.21], [-4.67, -1.75, 43.21], [0.45, -11.6, 42.51], [-2.72, -3.38, 42.51], [-2.84, -1.58, 41.75], [-2.84, -5.52, 41.46], [-4.21, -1.93, 40.56], [-1.47, -1.22, 40.56], [0.24, -11.07, 39.71], [-2.51, -3.9, 39.71], [-4.55, -3.55, 38.81], [-1.14, -11.43, 38.52], [-4.43, -1.41, 37.76], [-1.26, -1.75, 37.76], [-2.96, -3.72, 37.06], [0.69, -3.38, 37.05], [-2.84, -5.52, 36.29], [-2.84, -1.58, 36.0], [-4.21, -5.87, 35.1], [-4.88, -1.22, 35.1], [-3.16, -3.19, 34.25], [0.9, -3.9, 34.24], [-1.13, -11.42, 33.34], [-4.54, -3.55, 33.07], [-4.44, -5.37, 32.36], [-4.65, -1.72, 32.36], [0.53, -11.56, 31.51], [-2.79, -3.43, 31.55], [-2.81, -1.59, 30.81], [-2.84, -5.51, 30.65], [-4.24, -1.63, 29.69], [-1.37, -1.63, 29.7], [-3.11, -7.48, 50.62], [-2.58, -11.44, 50.62], [2.27, -11.43, 49.6], [-4.55, -7.49, 49.51], [2.34, -9.32, 48.76], [-1.2, -9.6, 48.75], [-2.97, -11.59, 47.92], [0.69, -11.27, 47.92], [-6.26, -1.58, 47.2], [-2.84, -9.46, 46.93], [-0.82, -1.94, 46.04], [1.96, -9.09, 46.04], [-3.18, -11.07, 45.17], [0.91, -11.78, 45.17], [-4.55, -7.49, 44.27], [2.28, -11.43, 43.98], [-1.01, -1.41, 43.21], [2.16, -9.63, 43.21], [-2.96, -7.66, 42.51], [-2.72, -11.26, 42.51], [-2.84, -9.46, 41.75], [-6.25, -1.58, 41.46], [2.61, -9.81, 40.56], [-1.47, -9.1, 40.56], [-3.18, -7.13, 39.71], [-2.51, -11.78, 39.71], [2.28, -11.43, 38.81], [-4.55, -7.49, 38.52], [2.4, -9.29, 37.76], [-1.26, -9.63, 37.76], [-2.96, -11.6, 37.06], [0.69, -11.26, 37.05], [-6.25, -1.58, 36.29], [-2.84, -9.46, 36.0], [-0.8, -1.93, 35.1], [1.94, -9.1, 35.1], [-3.16, -11.06, 34.23], [0.89, -11.78, 34.23], [-4.55, -7.48, 33.34], [2.28, -11.42, 33.06], [-1.02, -1.43, 32.36], [2.15, -9.6, 32.35], [-2.9, -7.6, 31.53], [-2.8, -11.3, 31.52], [-2.87, -9.45, 30.79], [-6.22, -1.58, 30.66], [2.52, -9.44, 29.68], [-1.45, -9.43, 29.67], [0.3, -3.54, 50.62], [0.83, -7.5, 50.62], [-1.14, -7.49, 49.6], [-1.14, -3.55, 49.51], [-1.08, -5.38, 48.76], [-4.61, -5.66, 48.75], [0.45, -7.65, 47.92], [-2.72, -7.33, 47.92], [0.57, -9.46, 47.2], [0.57, -5.52, 46.93], [-0.82, -9.82, 46.04], [-1.46, -5.15, 46.04], [0.24, -7.13, 45.17], [-2.51, -7.84, 45.17], [-1.14, -3.55, 44.27], [-1.14, -7.49, 43.98], [-1.01, -9.29, 43.21], [-1.26, -5.69, 43.21], [0.45, -3.72, 42.51], [0.69, -7.32, 42.51], [0.57, -5.52, 41.75], [0.57, -9.46, 41.46], [-0.8, -5.87, 40.56], [-4.88, -5.16, 40.56], [0.24, -3.19, 39.71], [0.91, -7.84, 39.71], [-1.14, -7.49, 38.81], [-1.14, -3.55, 38.52], [-1.01, -5.35, 37.76], [-4.67, -5.69, 37.76], [0.45, -7.66, 37.06], [-2.72, -7.32, 37.05], [0.57, -9.46, 36.29], [0.57, -5.52, 36.0], [-0.8, -9.81, 35.1], [-1.47, -5.16, 35.1], [0.25, -7.13, 34.23], [-2.52, -7.84, 34.23], [-1.13, -3.55, 33.35], [-1.14, -7.48, 33.06], [-1.03, -9.31, 32.35], [-1.25, -5.66, 32.35], [0.53, -3.67, 31.54], [0.61, -7.36, 31.51], [0.57, -5.51, 30.79], [0.54, -9.46, 30.64], [-0.86, -5.49, 29.68], [-4.82, -5.47, 29.68]], "largest_force_eV_per_A": 0.074}, "run_times": ["structure search with the learned potential PET-MAD and D3 (240 atoms): 335 s on 16 vCPUs (Intel Xeon).", "r²SCAN+rVV10 potentials and edges of a bulk crystal in our DFT code, 2 runs (3 to 12 atoms): 5 to 9 s each on 16 vCPUs (AMD EPYC, Intel Xeon).", "HSE06 band edges of a bulk crystal in our DFT code, 2 runs (3 to 12 atoms): 12 to 24 s each on 16 vCPUs (Intel Xeon).", "r²SCAN+rVV10 relaxation of a slab in our DFT code, 3 runs (96 to 240 atoms): 37 to 767 s each on 16 vCPUs (AMD EPYC, Intel Xeon).", "r²SCAN+rVV10 single point of a slab in our DFT code, 3 runs (96 to 240 atoms): 20 to 329 s each on 16 vCPUs (AMD EPYC)."]}